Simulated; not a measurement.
{"series": "Single impacts of Cl on Si(100)-(2×1), with one Cl on each dimer atom, along the normal, aimed at point 1 of an evenly scattered sequence", "what_changes": "the impact's energy", "about": "These values are gathered from the members' own records, and the series may have further members that aren't given here. A pair of members is compared in the methods that have both. The methods disagree on it if two put it in opposite orders, each by more than any stated margin, and it's otherwise too close to tell if one is within that margin. Signs are counted likewise. A percentage is null where the mean size is within the margin. Agreement between methods doesn't show that they're right.", "quantities": [{"quantity": "the share of its energy that the projectile takes away, in %", "methods_and_checks": ["Each value is from one trajectory of a neutral atom into a slab at rest, by Born–Oppenheimer dynamics in VASP in the functional that is named. It hasn't been checked against measurements. The periodic cells are small, which can change what leaves and the damage. Such cells were tested against much larger ones with Ar, on a learned potential. Where either cell lost an atom off its top, both lost as many in about 70%. The counts of broken bonds differed by 28% of their mean. Bonds are judged by distance."], "members": [{"member": "5 eV", "note": "In r²SCAN: The Cl stays, and once relaxed lies 0.9 Å above the host's top, bonded to 1 Si (2.13 Å). Nothing leaves within 312 fs. Once relaxed, atoms of the slab that have moved by over 1 Å: none. The furthest move is 0.69 Å. Bonds between its remaining atoms that are broken: 1 Si–Si. New ones: none.", "r²SCAN": 0.0}, {"member": "25 eV", "note": "In r²SCAN: The Cl hasn't left by the end, when it's 1.5 Å beneath the host's top, with 0.3 eV of kinetic energy. Nothing leaves within 563 fs. The impact reaches the slab's back, so the slab wasn't relaxed. Its own record lists a doubt.", "r²SCAN": 0.0}]}, {"quantity": "the projectile's greatest depth beneath the host's highest atom, in Å", "methods_and_checks": ["Each value is from one trajectory of a neutral atom into a slab at rest, by Born–Oppenheimer dynamics in VASP in the functional that is named. It hasn't been checked against measurements."], "members": [{"member": "5 eV", "r²SCAN": 1.48}, {"member": "25 eV", "note": "Its own record lists a doubt.", "r²SCAN": 2.58}]}, {"quantity": "the greatest kinetic energy of any of the slab's atoms, in eV", "methods_and_checks": ["Each value is from one trajectory of a neutral atom into a slab at rest, by Born–Oppenheimer dynamics in VASP in the functional that is named. It hasn't been checked against measurements."], "members": [{"member": "5 eV", "r²SCAN": 0.77}, {"member": "25 eV", "note": "Its own record lists a doubt.", "r²SCAN": 18.21}]}, {"quantity": "the potential energy at the step with the greatest force on the projectile, in eV", "methods_and_checks": ["Single points in VASP on structures from one r²SCAN trajectory for each member, counted from the slab at rest and the projectile far away. All the methods share those structures, and what an impact leaves is partly chance, so their agreement doesn't make a jump between members a trend. No such energy has been checked against a measurement."], "members": [{"member": "5 eV", "r²SCAN": 2.38, "r²SCAN+rVV10": 2.16, "PBEsol": 1.53, "RPBE": 2.92}, {"member": "25 eV", "note": "Its own record lists a doubt.", "r²SCAN": 11.1, "r²SCAN+rVV10": 10.91, "PBEsol": 10.22, "RPBE": 11.73}], "agreement": {"margin": 0.2, "all methods": {"on_each_member's_sign": {"agree": 2, "disagree": 0}, "on_each_pair's_order": {"agree": 1, "disagree": 0}}, "r²SCAN+rVV10 against r²SCAN": {"on_each_member's_sign": {"agree": 2, "disagree": 0}, "on_each_pair's_order": {"agree": 1, "disagree": 0}, "mean_difference": -0.205, "mean_absolute_difference_as_percent_of_the_mean_size": 3.0, "mean_absolute_difference_in_changes_between_members_as_percent_of_their_mean_size": 0.3}, "PBEsol against r²SCAN": {"on_each_member's_sign": {"agree": 2, "disagree": 0}, "on_each_pair's_order": {"agree": 1, "disagree": 0}, "mean_difference": -0.865, "mean_absolute_difference_as_percent_of_the_mean_size": 12.8, "mean_absolute_difference_in_changes_between_members_as_percent_of_their_mean_size": 0.3}, "RPBE against r²SCAN": {"on_each_member's_sign": {"agree": 2, "disagree": 0}, "on_each_pair's_order": {"agree": 1, "disagree": 0}, "mean_difference": 0.585, "mean_absolute_difference_as_percent_of_the_mean_size": 8.7, "mean_absolute_difference_in_changes_between_members_as_percent_of_their_mean_size": 1.0}}}]}